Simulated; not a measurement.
{"formula": "SrGe6N8", "space_group": "Imm2", "property": "band gap", "method": {"name": "HSE06, without phonons or spin–orbit coupling, but for the values that name the coupling", "program": "dft"}, "notes": ["HSE06's band edges were sought on its k-mesh, at points where the ground state's bands lie at or near their edges, and where its own levels pointed to a narrower gap. So a place that symmetry doesn't fix is usually taken from those bands, and is only rough.", "Coordinates of k are in the reciprocal axes of the conventional cell."], "structure": {"cell": {"a": 8.277, "b": 9.698, "c": 5.081}, "sites": [["Sr", "2a", 0, 0, 0], ["Ge", "4d", 0, 0.3754, 0.4875], ["Ge", "8e", 0.2054, 0.3406, -0.0003], ["N", "4c", 0.1989, 0, 0.5889], ["N", "4d", 0, 0.3088, 0.1457], ["N", "8e", 0.1871, 0.3096, 0.6407]], "relaxed_in": "r²SCAN", "starting_structure": "a guess, made by putting other elements into another crystal's structure, and relaxing or resizing it with learned potentials"}, "values": {"band_gap_eV": 4.18, "gap_type": "indirect", "valence_top_at": "zone-boundary point k = (0.5, 0.5, 0)", "conduction_bottom_at": "near k = (0, 1, 0.18)", "least_direct_gap_eV": 4.54, "least_direct_gap_at": "near k = (0, 1, 0.24)", "band_gap_with_spin_orbit_eV": 4.18}, "ground_state": {"method": "r²SCAN", "program": "dft", "energy_above_hull_meV_per_atom": 0, "band_gap_eV": 3.42, "magnetic_order": "none"}, "notes_on_the_results": {"notes": ["Spin–orbit coupling doesn't change the gap in r²SCAN on this structure, and so is taken not to change HSE06's."], "on_the_method": {"known_error": "In our tests on crystals other than halides to which it gave 4 to 6 eV, HSE06 missed 14 measured band gaps by 0.4 eV on average, nearly always too narrow, and 28 edges of absorption by as much, either way."}}, "run_times": {"this_property": ["HSE06 single point with band energies (15 atoms, 32 k-points, bands at 5 k-points): 32 s on 16 vCPUs (AMD EPYC).", "r²SCAN+SOC single point with band energies (15 atoms, 45 k-points, with a search for the band edges over many further k-points): 42 s on 16 vCPUs (AMD EPYC).", "Together these used 20 vCPU-minutes.", "Of these, the runs added for a study of the band edges with spin–orbit coupling (methods run: r²SCAN+SOC) used 11 vCPU-minutes.", "A calculation may also rest on runs that weren't added for it."]}}